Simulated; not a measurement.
{"series": "Adsorption of fluorinating gases on hydroxylated α-Al₂O₃(0001), with 15.3 bridging OH per nm²", "what_changes": "the gas", "about": "These values are gathered from the members' own records, and the series may have further members that aren't given here. A pair of members is compared in the methods that have both. The methods disagree on it if two put it in opposite orders, each by more than any stated margin, and it's otherwise too close to tell if one is within that margin. Signs are counted likewise. A percentage is null where the mean size is within the margin. Agreement between methods doesn't show that they're right.", "quantities": [{"quantity": "adsorption energy, in eV", "methods_and_checks": ["Plane-wave PAW DFT, with one adsorbate in a periodic slab's cell. A learned potential proposed the poses, r²SCAN+rVV10 relaxed the best, and the other functionals took its lowest structure, which they relaxed again on metals and left as it was elsewhere, so another form may be lower in them. Each value is for the lowest structure found in which the adsorbate stays whole, counted from the clean slab and the free adsorbate, and is negative for binding. A member that reacted in every start, or in effect in its lowest structure, is missing. Reactions weren't searched for and no barrier was calculated, so a member with no remark on a lower product may be only metastable too. Members can also differ in their cell, as each one's coverage shows, and unlike surfaces in their slab's thickness and in how fully they're ended."], "members": [{"member": "HF", "note": "0.7 per nm²; hydrogen-bonded; its class is unchecked against measurements", "r²SCAN+rVV10": -0.95, "rev-vdW-DF2": -0.9, "RPBE-D3": -0.84, "HSE06-D3": -0.89, "ωB97M-V": -0.84}, {"member": "NF3", "note": "0.7 per nm²; no bond to the surface; its class is unchecked against measurements", "r²SCAN+rVV10": -0.25, "rev-vdW-DF2": -0.19, "RPBE-D3": -0.17, "HSE06-D3": -0.18, "ωB97M-V": -0.24}, {"member": "SF4", "note": "0.7 per nm²; S partly bonded to the surface's O at 2.41 Å, hydrogen-bonded; its class is unchecked against measurements", "r²SCAN+rVV10": -0.8, "rev-vdW-DF2": -0.74, "RPBE-D3": -0.71, "HSE06-D3": -0.67, "ωB97M-V": -0.67}, {"member": "SF6", "note": "0.7 per nm²; no bond to the surface; its class is unchecked against measurements", "r²SCAN+rVV10": -0.27, "rev-vdW-DF2": -0.2, "RPBE-D3": -0.24, "HSE06-D3": -0.25, "ωB97M-V": -0.27}, {"member": "ClF", "note": "0.7 per nm²; Cl partly bonded to the surface's O at 2.13 Å, hydrogen-bonded; its class is unchecked against measurements", "r²SCAN+rVV10": -0.97, "rev-vdW-DF2": -0.98, "RPBE-D3": -0.92, "HSE06-D3": -0.82, "ωB97M-V": -0.67}, {"member": "ClF3", "note": "0.7 per nm²; Cl partly bonded to the surface's O at 2.17 Å, hydrogen-bonded; its class is unchecked against measurements", "r²SCAN+rVV10": -1.21, "rev-vdW-DF2": -1.24, "RPBE-D3": -1.11, "HSE06-D3": -0.92, "ωB97M-V": -0.79}, {"member": "BrF3", "note": "0.7 per nm²; Br bonded to the surface's O at 2.20 Å, hydrogen-bonded; its class is unchecked against measurements", "r²SCAN+rVV10": -1.53, "rev-vdW-DF2": -1.53, "RPBE-D3": -1.44, "HSE06-D3": -1.37, "ωB97M-V": -1.21}, {"member": "IF5", "note": "0.7 per nm²; I partly bonded to the surface's O at 2.64 Å; its class is unchecked against measurements", "r²SCAN+rVV10": -1.33, "rev-vdW-DF2": -1.34, "RPBE-D3": -1.29, "HSE06-D3": -1.33, "ωB97M-V": -1.21}, {"member": "XeF2", "note": "0.7 per nm²; hydrogen-bonded; its class is unchecked against measurements", "r²SCAN+rVV10": -0.56, "rev-vdW-DF2": -0.49, "RPBE-D3": -0.49, "HSE06-D3": -0.59, "ωB97M-V": -0.56}, {"member": "COF2", "note": "0.7 per nm²; hydrogen-bonded; its class is unchecked against measurements", "r²SCAN+rVV10": -0.58, "rev-vdW-DF2": -0.46, "RPBE-D3": -0.42, "HSE06-D3": -0.46, "ωB97M-V": -0.53}, {"member": "FNO", "note": "0.7 per nm²; hydrogen-bonded; its class is unchecked against measurements", "r²SCAN+rVV10": -0.65, "rev-vdW-DF2": -0.63, "RPBE-D3": -0.56, "HSE06-D3": -0.43, "ωB97M-V": -0.4}, {"member": "PF5", "note": "0.7 per nm²; P bonded to the surface's O at 1.78 Å, hydrogen-bonded, with 1 Al–O bond of the slab opened; the search also met a lower product of a reaction, at -1.75 eV in r²SCAN+rVV10; its class is unchecked against measurements", "r²SCAN+rVV10": -1.27, "rev-vdW-DF2": -1.08, "RPBE-D3": -0.96, "HSE06-D3": -1.24, "ωB97M-V": -1.24}], "agreement": {"margin": 0.05, "all methods": {"on_each_member's_sign": {"agree": 12, "disagree": 0}, "on_each_pair's_order": {"agree": 54, "disagree": 4, "too_close_to_tell": 8}}, "rev-vdW-DF2 against r²SCAN+rVV10": {"on_each_member's_sign": {"agree": 12, "disagree": 0}, "on_each_pair's_order": {"agree": 62, "disagree": 1, "too_close_to_tell": 3}, "mean_difference": 0.0492, "mean_absolute_difference_as_percent_of_the_mean_size": 6.7, "mean_absolute_difference_in_changes_between_members_as_percent_of_their_mean_size": 14.1}, "RPBE-D3 against r²SCAN+rVV10": {"on_each_member's_sign": {"agree": 12, "disagree": 0}, "on_each_pair's_order": {"agree": 61, "disagree": 1, "too_close_to_tell": 4}, "mean_difference": 0.102, "mean_absolute_difference_as_percent_of_the_mean_size": 11.8, "mean_absolute_difference_in_changes_between_members_as_percent_of_their_mean_size": 14.5}, "HSE06-D3 against r²SCAN+rVV10": {"on_each_member's_sign": {"agree": 12, "disagree": 0}, "on_each_pair's_order": {"agree": 59, "disagree": 1, "too_close_to_tell": 6}, "mean_difference": 0.102, "mean_absolute_difference_as_percent_of_the_mean_size": 12.3, "mean_absolute_difference_in_changes_between_members_as_percent_of_their_mean_size": 22.3}, "ωB97M-V against r²SCAN+rVV10": {"on_each_member's_sign": {"agree": 12, "disagree": 0}, "on_each_pair's_order": {"agree": 56, "disagree": 2, "too_close_to_tell": 8}, "mean_difference": 0.145, "mean_absolute_difference_as_percent_of_the_mean_size": 16.8, "mean_absolute_difference_in_changes_between_members_as_percent_of_their_mean_size": 33.1}}}]}